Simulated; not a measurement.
{"material": "Fm-3m Be₂C(111) on R-3m KErS₂(0001)", "family": "junctions of semiconductors and insulators", "design": {"substrate": "KErS2", "film": "Be2C", "fit": 1}, "method": "One abrupt interface between two stoichiometric slabs in vacuum, at 0 K, with the film strained to the substrate. Indices are on the axes of each space group's standard setting. Each crystal was relaxed beforehand in r²SCAN+rVV10 in VASP. The learned potential PET-MAD ranked its faces and endings, and with D3 chose the arrangement, and but for magnetic metals and some other magnets set the film's thinning and inner displacements and each slab's far face, which DFT holds as they are. r²SCAN+rVV10 in our DFT code (PAW, 480 eV, dipole correction) relaxed up to 6 Å on each side of the interface, and the same atoms of each slab alone, for up to three pairs of endings. The values are those of the pair with the highest work of separation less the cost of its two cuts, which is the potential's less what the bare slabs gain in DFT. Band edges are those of the unstrained bulk crystals in HSE06, plus any spin–orbit shift from r²SCAN in VASP, lined up by the atoms' potentials in each slab's middle, and followed to the interface along any field there.", "check_against_measurements": {"summary": "The valence offsets were compared with published measurements on 103 pairs, whatever face was measured, and the conduction offsets on 40, many of them derived from measured gaps. They were 0.91 and 0.93 eV off (root mean square). Half of the valence offsets were within 0.38 eV, but 19 missed by over 1 eV, and the worst by 3.9 eV. Sorted afterwards, those with a face that is said to be made neutral by a partly filled plane, or with a warning of a field, did no better than predicting no change, and those with a gap of over 6 eV were about 1.2 eV off. The work and the dipole are unchecked. About a fifth of the library was added after this comparison: most of its magnets, ordered alloys and semimetals, every crystal of over 24 atoms, and those with Pr, Nd or a noble gas.", "properties": {"valence offset": {"bar": "missed, with a mean error in a change of 0.92 eV, against a bar of 0.35 and 1.76 for predicting no change", "least_change_taken_as_resolved": "0.95 eV"}, "conduction offset": {"bar": "missed, with a mean error in a change of 0.70 eV, against a bar of 0.35 and 1.42 for predicting no change", "least_change_taken_as_resolved": "0.95 eV"}}}, "known_limit": "Where our DFT code holds a lanthanide's 4f shell in the core, it uses pslibrary's PAW files with an added f projector. That projector was set by agreement with VASP, so a repeat in VASP isn't wholly independent. Our DFT code often warns that a k-mesh, which is shifted off Γ, lacks the crystal's symmetry. For 107 bulk crystals with that warning, the HSE06 gaps were within 0.1 eV of VASP's. Its effect on the slabs is untested.", "warnings": ["The 4f electrons of Er are held in the core, as for a trivalent atom, by pslibrary's PAW files with an added f projector that was set by agreement with VASP.", "Nothing tests how far the two crystals would react in time, or whether this interface could be grown. Other faces, endings or oxygen contents can give very different values."], "caution": "Some of these results are doubtful; see the notes after them.", "substrate": {"formula": "KErS2", "space_group": "R-3m", "lattice_lengths_A": [3.98, 3.98, 21.797], "face": "(0001)", "cells_in_the_ending": 2, "outer_planes_before_relaxing": "K, S₂ at 2.2 Å", "on_the_relaxed_bare_face": "each element's outermost atom lies at a depth of 0.0 Å for K, 1.8 Å for S and 3.3 Å for Er", "hse06_gap_eV": 3.2, "r2scan_rvv10_gap_without_spin_orbit_coupling_eV": 2.67, "spin_orbit_coupling_included": true, "bare_ionisation_energy_eV": 2.27, "bare_electron_affinity_eV": -0.93}, "film": {"formula": "Be2C", "space_group": "Fm-3m", "lattice_lengths_A": [4.325, 4.325, 4.325], "face": "(111)", "cells_in_the_ending": 1, "outer_planes_before_relaxing": "Be, C at 0.6 Å, Be at 1.2 Å, Be at 2.5 Å", "on_the_relaxed_bare_face": "each element's outermost atom lies at a depth of 0.0 Å for Be and 0.5 Å for C", "note": "The lattice lengths are the unstrained crystal's, and the bare levels the strained film's.", "hse06_gap_eV": 1.91, "r2scan_rvv10_gap_without_spin_orbit_coupling_eV": 1.5, "spin_orbit_coupling_included": false, "bare_ionisation_energy_eV": 3.72, "bare_electron_affinity_eV": 1.81}, "fit": "7 cells of Be₂C(111) on 4 of KErS₂(0001), with [12-3] along [1-210], in 54.9 Å² and 216 atoms; the film is strained by −1.6% and −1.6% in the plane and +0.5% along its normal", "values": {"valence_offset_eV": -1.11, "conduction_offset_eV": -2.4, "work_of_separation_J_per_m2": 0.2, "shortest_distance_across_A": 3.38, "interface_dipole_eV": 0.34, "alignment": "staggered (type II), with the lower conduction edge in Be₂C and the higher valence edge in KErS₂"}, "standard_errors": {}, "definitions": {"valence_offset_eV": "The film's valence edge less the substrate's.", "conduction_offset_eV": "The film's conduction edge less the substrate's.", "work_of_separation_J_per_m2": "The energy to part the interface into two relaxed slabs, with the film still strained.", "shortest_distance_across_A": "The shortest distance between an atom of the substrate and one of the film.", "interface_dipole_eV": "How far joining raises the film's levels against the substrate's, from where a common vacuum level puts them."}, "search": ["the learned potential PET-MAD, with D3's dispersion, relaxed 32 placings, and has a work of separation of 0.23 J/m² for this one", "KErS₂(0001) is made neutral by a partly filled outer plane, and ends, before relaxing and in 2 cells of its face, in K, S₂ at 2.2 Å", "Be₂C ends, before relaxing and in one cell of its face, in Be, C at 0.6 Å, Be at 1.2 Å, Be at 2.5 Å", "the potential has no spin, and was given Y in place of Er"], "other_endings": [], "bonding": "shortest distance across 3.38 Å (Be–K, the film's atom first); contacts within 1.17 times their covalent radii and 0.7 Å of both atoms' shortest: Be–K 3.6 per nm² at 3.38–3.39 Å", "structure": {"cell_A": [[-7.959, 0.0, 0.0], [3.98, -6.893, 0.0], [0.0, 0.0, 56.0]], "symbols": "K S S Er Er S S K K S S Er Er S S K K S S Er Er S S K K S S Er Er S S K K S S Er Er S S K K S S Er Er S S K Be C Be Be C Be Be C Be Be C Be Be C Be Be C Be Be C Be Be C Be Be C Be Be C Be Be C Be Be C Be Be C Be Be C Be Be C Be Be C Be Be C Be Be C Be Be C Be Be C Be Be C Be Be C Be Be C Be Be C Be Be C Be Be C Be Be C Be Be C Be Be C Be Be C Be Be C Be Be C Be Be C Be Be C Be Be C Be Be C Be Be C Be Be C Be Be C Be Be C Be Be C Be Be C Be Be C Be Be C Be Be C Be Be C Be Be C Be Be C Be Be C Be Be C Be Be C Be Be C Be Be C Be Be C Be Be C Be Be C Be", "substrate_atoms": 48, "positions_from_the_learned_potential_A": [[-2.01, -3.46, 6.56], [-3.98, -4.59, 8.45], [-0.0, -4.6, 8.42], [0.01, -2.29, 9.91], [-2.01, -5.75, 9.95], [-1.98, -3.44, 11.44], [-0.01, -0.01, 11.44], [0.0, -4.6, 13.58], [-3.98, -4.6, 13.58], [-1.99, -5.74, 15.74], [0.0, -2.3, 15.74], [-3.98, -6.89, 17.21], [-1.99, -3.45, 17.21], [0.0, -4.6, 18.68], [-3.98, -4.6, 18.68], [0.0, -2.3, 20.85], [-1.99, -5.74, 20.85], [-2.01, -3.45, 22.94], [-3.96, -6.88, 22.94], [-4.0, -4.6, 24.51], [0.02, -4.58, 24.46], [-0.0, -2.29, 25.93], [-1.98, -5.72, 25.97], [-1.95, -3.42, 27.91], [-4.0, -0.01, 6.56], [-5.97, -1.15, 8.45], [-1.99, -1.15, 8.42], [2.0, -5.74, 9.91], [-4.0, -2.31, 9.95], [0.01, -6.88, 11.44], [1.98, -3.45, 11.44], [-1.99, -1.15, 13.58], [-5.97, -1.15, 13.58], [-3.98, -2.3, 15.74], [1.99, -5.74, 15.74], [-5.97, -3.45, 17.21], [0.0, -6.89, 17.21], [-1.99, -1.15, 18.68], [-5.97, -1.15, 18.68], [1.99, -5.74, 20.85], [-3.98, -2.3, 20.85], [-4.0, -0.0, 22.94], [-5.95, -3.43, 22.94], [-5.98, -1.15, 24.51], [-1.97, -1.14, 24.46], [1.98, -5.74, 25.93], [-3.97, -2.28, 25.97], [-0.01, -6.88, 27.88], [-2.69, -0.26, 49.44], [0.72, -5.51, 48.95], [-2.12, -1.9, 48.33], [0.72, -5.51, 47.07], [-0.41, -6.82, 46.43], [-2.69, -0.26, 45.83], [-0.41, -6.82, 44.58], [-2.69, -0.26, 43.95], [0.72, -5.51, 43.33], [-2.69, -0.26, 42.07], [0.72, -5.51, 41.44], [-0.41, -6.82, 40.82], [0.72, -5.51, 39.56], [-0.41, -6.82, 38.93], [-2.69, -0.26, 38.31], [-0.41, -6.82, 37.05], [-2.69, -0.26, 36.43], [0.72, -5.51, 35.8], [-2.69, -0.26, 34.56], [0.72, -5.51, 33.93], [-0.41, -6.82, 33.32], [0.73, -5.5, 32.05], [-0.41, -6.82, 31.39], [-2.67, -0.25, 30.99], [-0.41, -2.23, 49.44], [-0.98, -0.59, 48.95], [0.16, -3.87, 48.33], [-0.98, -0.59, 47.07], [-2.12, -1.9, 46.43], [-0.41, -2.23, 45.83], [-2.12, -1.9, 44.58], [-0.41, -2.23, 43.95], [-0.98, -0.59, 43.33], [-0.41, -2.23, 42.07], [-0.98, -0.58, 41.44], [-2.12, -1.9, 40.82], [-0.98, -0.58, 39.56], [-2.12, -1.9, 38.93], [-0.41, -2.23, 38.31], [-2.12, -1.9, 37.05], [-0.41, -2.23, 36.43], [-0.98, -0.59, 35.8], [-0.41, -2.22, 34.56], [-0.98, -0.59, 33.94], [-2.12, -1.9, 33.32], [-0.97, -0.58, 32.06], [-2.12, -1.9, 31.4], [-0.4, -2.22, 30.97], [-3.82, -6.17, 49.44], [-4.39, -4.52, 48.95], [-7.23, -0.91, 48.33], [-4.39, -4.52, 47.07], [2.43, -5.84, 46.43], [-3.82, -6.17, 45.83], [2.43, -5.84, 44.58], [-3.82, -6.16, 43.95], [-4.39, -4.52, 43.33], [-3.82, -6.16, 42.07], [-4.39, -4.52, 41.44], [2.43, -5.84, 40.82], [-4.39, -4.52, 39.56], [2.43, -5.84, 38.93], [-3.82, -6.16, 38.31], [2.43, -5.84, 37.05], [-3.82, -6.16, 36.43], [-4.39, -4.52, 35.8], [-3.82, -6.16, 34.55], [-4.39, -4.52, 33.94], [2.43, -5.84, 33.32], [-4.4, -4.53, 32.06], [2.43, -5.83, 31.42], [-3.83, -6.17, 30.93], [1.86, -4.2, 49.44], [1.29, -2.55, 48.95], [2.43, -5.84, 48.33], [1.29, -2.55, 47.07], [0.16, -3.87, 46.43], [1.86, -4.2, 45.83], [0.16, -3.87, 44.58], [1.86, -4.2, 43.95], [1.29, -2.55, 43.33], [1.86, -4.2, 42.07], [1.29, -2.55, 41.44], [0.16, -3.87, 40.82], [1.29, -2.55, 39.56], [0.16, -3.87, 38.93], [1.86, -4.2, 38.31], [0.16, -3.87, 37.05], [1.86, -4.2, 36.43], [1.29, -2.55, 35.8], [1.86, -4.2, 34.55], [1.29, -2.56, 33.94], [0.15, -3.87, 33.32], [1.29, -2.56, 32.06], [0.15, -3.87, 31.41], [1.86, -4.19, 30.93], [-5.53, -1.24, 49.44], [-2.12, -6.49, 48.95], [-4.96, -2.88, 48.33], [-2.12, -6.49, 47.07], [-7.24, -0.91, 46.43], [-5.53, -1.24, 45.83], [-7.24, -0.91, 44.58], [-5.53, -1.24, 43.95], [-2.12, -6.49, 43.33], [-5.53, -1.24, 42.07], [-2.12, -6.49, 41.44], [-7.24, -0.91, 40.82], [-2.12, -6.49, 39.56], [-7.23, -0.91, 38.93], [-5.53, -1.24, 38.31], [-7.24, -0.91, 37.05], [-5.53, -1.24, 36.43], [-2.12, -6.49, 35.8], [-5.53, -1.24, 34.55], [-2.12, -6.49, 33.93], [-7.23, -0.92, 33.32], [-2.13, -6.49, 32.05], [-7.24, -0.91, 31.42], [-5.55, -1.25, 30.96], [-0.98, -5.18, 49.44], [-1.55, -3.54, 48.95], [-0.41, -6.82, 48.33], [-1.55, -3.54, 47.07], [-2.69, -4.85, 46.43], [-0.98, -5.18, 45.83], [-2.69, -4.85, 44.58], [-0.98, -5.18, 43.95], [-1.55, -3.54, 43.33], [-0.98, -5.18, 42.07], [-1.55, -3.54, 41.44], [-2.69, -4.85, 40.82], [-1.55, -3.54, 39.56], [-2.69, -4.85, 38.93], [-0.98, -5.18, 38.31], [-2.69, -4.85, 37.05], [-0.98, -5.18, 36.43], [-1.55, -3.54, 35.8], [-0.98, -5.18, 34.56], [-1.55, -3.54, 33.94], [-2.68, -4.85, 33.32], [-1.55, -3.53, 32.05], [-2.69, -4.85, 31.4], [-0.98, -5.17, 30.99], [-3.26, -3.21, 49.44], [-3.82, -1.57, 48.95], [-2.69, -4.85, 48.33], [-3.82, -1.57, 47.07], [-4.96, -2.88, 46.43], [-3.26, -3.21, 45.83], [-4.96, -2.88, 44.58], [-3.26, -3.21, 43.95], [-3.82, -1.57, 43.33], [-3.26, -3.21, 42.07], [-3.82, -1.57, 41.44], [-4.96, -2.88, 40.82], [-3.82, -1.57, 39.56], [-4.96, -2.88, 38.93], [-3.26, -3.21, 38.31], [-4.96, -2.88, 37.05], [-3.26, -3.21, 36.43], [-3.82, -1.57, 35.8], [-3.26, -3.21, 34.56], [-3.82, -1.57, 33.93], [-4.96, -2.88, 33.32], [-3.83, -1.57, 32.05], [-4.97, -2.88, 31.42], [-3.28, -3.21, 30.99]], "relaxed_positions_A": [[-2.01, -3.46, 6.56], [-3.98, -4.59, 8.45], [-0.0, -4.6, 8.42], [0.01, -2.29, 9.91], [-2.01, -5.75, 9.95], [-1.98, -3.44, 11.44], [-0.01, -0.01, 11.44], [0.0, -4.6, 13.58], [-3.98, -4.6, 13.58], [-1.99, -5.74, 15.74], [0.0, -2.3, 15.74], [-3.98, -6.89, 17.21], [-1.99, -3.45, 17.21], [0.0, -4.6, 18.68], [-3.98, -4.6, 18.68], [0.0, -2.3, 20.85], [-1.99, -5.74, 20.85], [-2.0, -3.45, 23.03], [-3.97, -6.89, 23.02], [-4.0, -4.61, 24.51], [0.02, -4.58, 24.49], [0.01, -2.29, 25.96], [-1.99, -5.74, 25.98], [-1.97, -3.43, 27.81], [-4.0, -0.01, 6.56], [-5.97, -1.15, 8.45], [-1.99, -1.15, 8.42], [2.0, -5.74, 9.91], [-4.0, -2.31, 9.95], [0.01, -6.88, 11.44], [1.98, -3.45, 11.44], [-1.99, -1.15, 13.58], [-5.97, -1.15, 13.58], [-3.98, -2.3, 15.74], [1.99, -5.74, 15.74], [-5.97, -3.45, 17.21], [0.0, -6.89, 17.21], [-1.99, -1.15, 18.68], [-5.97, -1.15, 18.68], [1.99, -5.74, 20.85], [-3.98, -2.3, 20.85], [-3.99, -0.0, 23.03], [-5.96, -3.44, 23.02], [-5.99, -1.16, 24.51], [-1.97, -1.14, 24.49], [1.99, -5.74, 25.96], [-3.98, -2.3, 25.98], [0.01, -6.89, 27.8], [-2.69, -0.26, 49.44], [0.72, -5.51, 48.95], [-2.12, -1.9, 48.33], [0.72, -5.51, 47.07], [-0.41, -6.82, 46.44], [-2.69, -0.26, 45.83], [-0.42, -6.82, 44.58], [-2.69, -0.26, 43.95], [0.72, -5.51, 43.33], [-2.69, -0.26, 42.07], [0.72, -5.51, 41.45], [-0.41, -6.82, 40.82], [0.72, -5.51, 39.56], [-0.41, -6.82, 38.94], [-2.69, -0.26, 38.31], [-0.42, -6.82, 37.05], [-2.69, -0.26, 36.43], [0.72, -5.51, 35.8], [-2.69, -0.26, 34.55], [0.72, -5.51, 33.92], [-0.41, -6.82, 33.31], [0.73, -5.5, 32.01], [-0.41, -6.82, 31.37], [-2.67, -0.25, 30.92], [-0.42, -2.23, 49.44], [-0.98, -0.59, 48.95], [0.15, -3.87, 48.33], [-0.98, -0.58, 47.07], [-2.12, -1.9, 46.44], [-0.41, -2.23, 45.83], [-2.12, -1.9, 44.58], [-0.41, -2.23, 43.95], [-0.98, -0.58, 43.33], [-0.42, -2.23, 42.07], [-0.98, -0.58, 41.45], [-2.12, -1.9, 40.82], [-0.98, -0.58, 39.56], [-2.12, -1.9, 38.94], [-0.41, -2.23, 38.31], [-2.12, -1.9, 37.05], [-0.41, -2.23, 36.43], [-0.98, -0.58, 35.8], [-0.41, -2.23, 34.55], [-0.98, -0.59, 33.92], [-2.12, -1.9, 33.31], [-0.97, -0.58, 32.02], [-2.12, -1.9, 31.38], [-0.4, -2.22, 30.89], [-3.83, -6.17, 49.44], [-4.39, -4.52, 48.95], [-7.24, -0.91, 48.33], [-4.39, -4.52, 47.07], [2.43, -5.84, 46.44], [-3.83, -6.16, 45.83], [2.43, -5.84, 44.58], [-3.83, -6.16, 43.95], [-4.39, -4.52, 43.33], [-3.83, -6.16, 42.07], [-4.39, -4.52, 41.45], [2.43, -5.84, 40.82], [-4.39, -4.52, 39.56], [2.43, -5.84, 38.94], [-3.83, -6.16, 38.31], [2.43, -5.84, 37.05], [-3.83, -6.16, 36.43], [-4.39, -4.52, 35.8], [-3.83, -6.16, 34.54], [-4.39, -4.52, 33.92], [2.43, -5.84, 33.31], [-4.4, -4.53, 32.01], [2.43, -5.84, 31.39], [-3.83, -6.17, 30.87], [1.86, -4.2, 49.44], [1.29, -2.55, 48.95], [2.43, -5.84, 48.33], [1.29, -2.55, 47.07], [0.15, -3.87, 46.44], [1.86, -4.2, 45.83], [0.15, -3.87, 44.58], [1.86, -4.19, 43.95], [1.29, -2.55, 43.33], [1.86, -4.19, 42.07], [1.29, -2.55, 41.45], [0.15, -3.87, 40.82], [1.29, -2.55, 39.56], [0.15, -3.87, 38.94], [1.86, -4.2, 38.31], [0.15, -3.87, 37.05], [1.86, -4.19, 36.43], [1.29, -2.55, 35.8], [1.86, -4.2, 34.55], [1.29, -2.56, 33.92], [0.15, -3.87, 33.31], [1.29, -2.56, 32.02], [0.15, -3.87, 31.38], [1.86, -4.19, 30.87], [-5.53, -1.24, 49.44], [-2.12, -6.49, 48.95], [-4.96, -2.88, 48.33], [-2.12, -6.49, 47.07], [-7.24, -0.91, 46.44], [-5.53, -1.24, 45.83], [-7.24, -0.91, 44.58], [-5.53, -1.24, 43.95], [-2.12, -6.49, 43.33], [-5.53, -1.24, 42.07], [-2.12, -6.49, 41.45], [-7.24, -0.91, 40.82], [-2.12, -6.49, 39.56], [-7.24, -0.91, 38.94], [-5.53, -1.24, 38.31], [-7.24, -0.91, 37.05], [-5.53, -1.24, 36.43], [-2.12, -6.49, 35.8], [-5.53, -1.24, 34.54], [-2.12, -6.49, 33.92], [-7.23, -0.91, 33.31], [-2.13, -6.5, 32.01], [-7.24, -0.91, 31.4], [-5.54, -1.25, 30.89], [-0.98, -5.18, 49.44], [-1.55, -3.54, 48.95], [-0.41, -6.82, 48.33], [-1.55, -3.54, 47.07], [-2.69, -4.85, 46.44], [-0.98, -5.18, 45.83], [-2.69, -4.85, 44.58], [-0.98, -5.18, 43.95], [-1.55, -3.54, 43.33], [-0.98, -5.18, 42.07], [-1.55, -3.54, 41.45], [-2.69, -4.85, 40.82], [-1.55, -3.54, 39.56], [-2.69, -4.85, 38.94], [-0.98, -5.18, 38.31], [-2.69, -4.85, 37.05], [-0.98, -5.18, 36.43], [-1.55, -3.54, 35.8], [-0.98, -5.18, 34.55], [-1.55, -3.54, 33.92], [-2.69, -4.85, 33.31], [-1.55, -3.53, 32.01], [-2.69, -4.85, 31.38], [-0.98, -5.18, 30.92], [-3.26, -3.21, 49.44], [-3.83, -1.57, 48.95], [-2.69, -4.85, 48.33], [-3.83, -1.57, 47.07], [-4.96, -2.88, 46.44], [-3.26, -3.21, 45.83], [-4.96, -2.88, 44.58], [-3.26, -3.21, 43.95], [-3.83, -1.57, 43.33], [-3.26, -3.21, 42.07], [-3.83, -1.57, 41.45], [-4.96, -2.88, 40.82], [-3.83, -1.57, 39.56], [-4.96, -2.88, 38.94], [-3.26, -3.21, 38.31], [-4.96, -2.88, 37.05], [-3.26, -3.21, 36.43], [-3.83, -1.57, 35.8], [-3.26, -3.21, 34.54], [-3.83, -1.57, 33.92], [-4.96, -2.88, 33.31], [-3.83, -1.57, 32.01], [-4.96, -2.88, 31.39], [-3.27, -3.21, 30.92]], "largest_force_eV_per_A": 0.021}, "notes_on_the_results": {"warnings": ["KErS₂'s bare levels, and so the dipole, are those of its partly filled plane, and may be far from a real surface's. So may the line-up, where the crystals hardly bond."]}, "run_times": ["structure search with the learned potential PET-MAD and D3 (216 atoms): 379 s on 16 vCPUs (AMD EPYC).", "r²SCAN+rVV10 potentials and edges of a bulk crystal in our DFT code, 2 runs (3 to 4 atoms): 4 s each on 16 vCPUs (AMD EPYC).", "HSE06 band edges of a bulk crystal in our DFT code (4 atoms): 20 s on 16 vCPUs (AMD EPYC).", "HSE06 band edges of a bulk crystal in our DFT code (3 atoms): 5 s on 16 vCPUs (AMD EPYC).", "r²SCAN+rVV10 relaxation of a slab in our DFT code, 3 runs (48 to 216 atoms): 68 to 211 s each on 16 vCPUs (AMD EPYC, Intel Xeon).", "r²SCAN+rVV10 single point of a slab in our DFT code, 3 runs (48 to 216 atoms): 44 to 532 s each on 16 vCPUs (Intel Xeon)."]}